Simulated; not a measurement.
{"material": "P3₁21 Te(10-10) on P6₃/mmc LaSeF(0001)", "family": "junctions of semiconductors and insulators", "design": {"substrate": "LaSeF", "film": "Te", "fit": 1}, "method": "One abrupt interface between two stoichiometric slabs in vacuum, at 0 K, with the film strained to the substrate. Indices are on the axes of each space group's standard setting. Each crystal was relaxed beforehand in r²SCAN+rVV10 in VASP. The learned potential PET-MAD ranked its faces and endings, and with D3 chose the arrangement, and but for magnetic metals and some other magnets set the film's thinning and inner displacements and each slab's far face, which DFT holds as they are. r²SCAN+rVV10 in our DFT code (PAW, 480 eV, dipole correction) relaxed up to 6 Å on each side of the interface, and the same atoms of each slab alone, for up to three pairs of endings. The values are those of the pair with the highest work of separation less the cost of its two cuts, which is the potential's less what the bare slabs gain in DFT. Band edges are those of the unstrained bulk crystals in HSE06, plus any spin–orbit shift from r²SCAN in VASP, lined up by the atoms' potentials in each slab's middle, and followed to the interface along any field there.", "check_against_measurements": {"summary": "The valence offsets were compared with published measurements on 103 pairs, whatever face was measured, and the conduction offsets on 40, many of them derived from measured gaps. They were 0.91 and 0.93 eV off (root mean square). Half of the valence offsets were within 0.38 eV, but 19 missed by over 1 eV, and the worst by 3.9 eV. Sorted afterwards, those with a face that is said to be made neutral by a partly filled plane, or with a warning of a field, did no better than predicting no change, and those with a gap of over 6 eV were about 1.2 eV off. The work and the dipole are unchecked. About a fifth of the library was added after this comparison: most of its magnets, ordered alloys and semimetals, every crystal of over 24 atoms, and those with Pr, Nd or a noble gas.", "properties": {"valence offset": {"bar": "missed, with a mean error in a change of 0.92 eV, against a bar of 0.35 and 1.76 for predicting no change", "least_change_taken_as_resolved": "0.95 eV"}, "conduction offset": {"bar": "missed, with a mean error in a change of 0.70 eV, against a bar of 0.35 and 1.42 for predicting no change", "least_change_taken_as_resolved": "0.95 eV"}}}, "warnings": ["Nothing tests how far the two crystals would react in time, or whether this interface could be grown. Other faces, endings or oxygen contents can give very different values."], "caution": "Some of these results are doubtful; see the notes after them.", "substrate": {"formula": "LaSeF", "space_group": "P6_3/mmc", "lattice_lengths_A": [4.205, 4.205, 8.193], "face": "(0001)", "cells_in_the_ending": 2, "outer_planes_before_relaxing": "LaF, Se₂ at 2.0 Å", "on_the_relaxed_bare_face": "each element's outermost atom lies at a depth of 0.0 Å for F, 1.1 Å for La and 2.7 Å for Se", "hse06_gap_eV": 2.45, "r2scan_rvv10_gap_without_spin_orbit_coupling_eV": 2.08, "spin_orbit_coupling_included": true, "bare_ionisation_energy_eV": 4.54, "bare_electron_affinity_eV": 2.1}, "film": {"formula": "Te", "space_group": "P3_121", "lattice_lengths_A": [4.467, 4.467, 5.95], "face": "(10-10)", "cells_in_the_ending": 1, "outer_planes_before_relaxing": "Te, Te at 1.0 Å, Te at 2.1 Å", "note": "The lattice lengths are the unstrained crystal's, and the bare levels the strained film's.", "hse06_gap_eV": 0.41, "r2scan_rvv10_gap_without_spin_orbit_coupling_eV": 0.34, "spin_orbit_coupling_included": true, "bare_ionisation_energy_eV": 4.74, "bare_electron_affinity_eV": 4.32}, "fit": "6 cells of Te(10-10) on 10 of LaSeF(0001), with [1-21-3] along [01-10], in 153.2 Å² and 258 atoms; the film is strained by +0.8% and −4.7% in the plane and +2.1% along its normal", "values": {"valence_offset_eV": -0.15, "conduction_offset_eV": -2.19, "work_of_separation_J_per_m2": 0.19, "shortest_distance_across_A": 2.68, "interface_dipole_eV": 0.04, "alignment": "staggered (type II), with the lower conduction edge in Te and the higher valence edge in LaSeF"}, "standard_errors": {}, "definitions": {"valence_offset_eV": "The film's valence edge less the substrate's.", "conduction_offset_eV": "The film's conduction edge less the substrate's.", "work_of_separation_J_per_m2": "The energy to part the interface into two relaxed slabs, with the film still strained.", "shortest_distance_across_A": "The shortest distance between an atom of the substrate and one of the film.", "interface_dipole_eV": "How far joining raises the film's levels against the substrate's, from where a common vacuum level puts them."}, "search": ["the learned potential PET-MAD, with D3's dispersion, relaxed 32 placings of 2 pairs of endings, and has a work of separation of 0.30 J/m² for this one", "LaSeF(0001) is made neutral by a partly filled outer plane, and ends, before relaxing and in 2 cells of its face, in LaF, Se₂ at 2.0 Å", "Te ends, before relaxing and in one cell of its face, in Te, Te at 1.0 Å, Te at 2.1 Å", "Te is chiral, and the search may have laid it in either hand"], "other_endings": ["in the same DFT with LaSeF ending in Se, La₂F₂ at 2.0 Å, which ranks 0.06 J/m² behind: valence offset +2.30 eV, conduction offset +0.26 eV, dipole −0.07 eV and work of separation 0.20 J/m², with a bare ionisation energy of 7.10 eV for LaSeF and Te–Se nearest across (its joined cell's furthest atom, of F, moved 0.61 Å; less sure, for charge in r²SCAN's own bands)"], "bonding": "shortest distance across 2.68 Å (Te–F, the film's atom first); contacts within 1.17 times their covalent radii and 0.7 Å of both atoms' shortest: Te–La 0.7 per nm² at 3.44 Å", "structure": {"cell_A": [[-6.308, -3.642, 0.0], [10.513, -18.21, 0.0], [0.0, 0.0, 60.48]], "symbols": "La F Se Se La F La F Se Se La F La F Se Se La F La F Se Se La F La F Se Se La F La F Se Se La F La F Se Se La F La F Se Se La F La F Se Se La F La F Se Se La F La F Se Se La F La F Se Se La F La F Se Se La F La F Se Se La F La F Se Se La F La F Se Se La F La F Se Se La F La F Se Se La F La F Se Se La F La F Se Se La F La F Se Se La F La F Se Se La F La F Se Se La F La F Se Se La F La F Se Se La F Te Te Te Te Te Te Te Te Te Te Te Te Te Te Te Te Te Te Te Te Te Te Te Te Te Te Te Te Te Te Te Te Te Te Te Te Te Te Te Te Te Te Te Te Te Te Te Te Te Te Te Te Te Te Te Te Te Te Te Te Te Te Te Te Te Te Te Te Te Te Te Te Te Te Te Te Te Te Te Te Te Te Te Te Te Te Te Te Te Te Te Te Te Te Te Te Te Te Te Te Te Te Te Te Te Te Te Te", "substrate_atoms": 150, "positions_from_the_learned_potential_A": [[3.99, -17.12, 8.55], [2.67, -15.46, 7.44], [8.41, -14.57, 10.22], [4.17, -14.59, 10.14], [4.22, -12.14, 12.22], [6.29, -13.37, 12.22], [2.1, -15.79, 12.24], [4.24, -16.98, 12.25], [2.1, -18.21, 14.28], [4.21, -14.57, 14.28], [6.31, -13.35, 16.33], [4.21, -12.14, 16.33], [4.21, -17.0, 16.33], [2.1, -15.78, 16.33], [2.1, -18.21, 18.38], [4.21, -14.57, 18.38], [4.21, -12.14, 20.43], [6.31, -13.35, 20.43], [2.1, -15.78, 20.43], [4.21, -17.0, 20.43], [2.1, -18.21, 22.48], [4.21, -14.57, 22.48], [6.3, -13.36, 24.61], [4.24, -12.12, 24.55], [4.22, -16.99, 24.55], [2.07, -15.79, 24.51], [2.13, -18.18, 26.63], [4.24, -14.6, 26.49], [2.39, -15.65, 28.31], [3.94, -17.2, 29.13], [1.89, -13.48, 8.55], [0.57, -11.82, 7.44], [6.31, -10.93, 10.22], [2.07, -10.95, 10.14], [2.12, -8.49, 12.22], [4.19, -9.73, 12.22], [-0.0, -12.15, 12.24], [2.13, -13.34, 12.25], [6.31, -10.93, 14.28], [2.1, -10.93, 14.28], [4.21, -9.71, 16.33], [2.1, -8.5, 16.33], [2.1, -13.35, 16.33], [0.0, -12.14, 16.33], [6.31, -10.93, 18.38], [2.1, -10.93, 18.38], [2.1, -8.5, 20.43], [4.21, -9.71, 20.43], [0.0, -12.14, 20.43], [2.1, -13.35, 20.43], [6.31, -10.93, 22.48], [2.1, -10.93, 22.48], [4.2, -9.71, 24.62], [2.12, -8.49, 24.52], [2.12, -13.34, 24.56], [-0.02, -12.17, 24.51], [0.04, -14.55, 26.68], [2.08, -10.88, 26.52], [0.25, -12.02, 28.3], [2.16, -13.38, 28.85], [-0.21, -9.84, 8.55], [-1.53, -8.17, 7.44], [4.2, -7.28, 10.22], [-0.03, -7.31, 10.14], [0.01, -4.85, 12.22], [2.09, -6.08, 12.22], [-2.11, -8.5, 12.24], [0.03, -9.7, 12.25], [4.21, -7.28, 14.28], [0.0, -7.28, 14.28], [2.1, -6.07, 16.33], [0.0, -4.86, 16.33], [0.0, -9.71, 16.33], [-2.1, -8.5, 16.33], [4.21, -7.28, 18.38], [0.0, -7.28, 18.38], [0.0, -4.86, 20.43], [2.1, -6.07, 20.43], [-2.1, -8.5, 20.43], [0.0, -9.71, 20.43], [4.21, -7.28, 22.48], [0.0, -7.28, 22.48], [2.1, -6.09, 24.62], [0.03, -4.86, 24.52], [0.0, -9.71, 24.56], [-2.13, -8.51, 24.49], [-2.06, -10.9, 26.6], [-0.02, -7.31, 26.56], [-1.94, -8.36, 28.32], [-0.78, -10.14, 29.35], [-2.31, -6.2, 8.55], [-3.64, -4.53, 7.44], [2.1, -3.64, 10.22], [-2.14, -3.66, 10.14], [-2.09, -1.21, 12.22], [-0.02, -2.44, 12.22], [-4.21, -4.86, 12.24], [-2.07, -6.06, 12.25], [2.1, -3.64, 14.28], [-2.1, -3.64, 14.28], [0.0, -2.43, 16.33], [-2.1, -1.21, 16.33], [-2.1, -6.07, 16.33], [-4.21, -4.86, 16.33], [2.1, -3.64, 18.38], [-2.1, -3.64, 18.38], [-2.1, -1.21, 20.43], [0.0, -2.43, 20.43], [-4.21, -4.86, 20.43], [-2.1, -6.07, 20.43], [2.1, -3.64, 22.48], [-2.1, -3.64, 22.48], [-0.01, -2.44, 24.57], [8.43, -19.41, 24.49], [-2.08, -6.07, 24.55], [-4.22, -4.88, 24.53], [-4.19, -7.31, 26.61], [-2.08, -3.61, 26.49], [-4.02, -4.74, 28.14], [-2.43, -6.21, 29.1], [-4.42, -2.56, 8.55], [4.77, -19.1, 7.44], [10.51, -18.21, 10.22], [6.27, -18.23, 10.14], [6.32, -15.78, 12.22], [8.39, -17.01, 12.22], [4.2, -19.43, 12.24], [-4.18, -2.41, 12.25], [0.0, 0.0, 14.28], [6.31, -18.21, 14.28], [8.41, -17.0, 16.33], [6.31, -15.78, 16.33], [6.31, -20.64, 16.33], [4.21, -19.42, 16.33], [0.0, 0.0, 18.38], [6.31, -18.21, 18.38], [6.31, -15.78, 20.43], [8.41, -17.0, 20.43], [4.21, -19.42, 20.43], [6.31, -20.64, 20.43], [0.0, 0.0, 22.48], [6.31, -18.21, 22.48], [8.41, -17.0, 24.59], [6.34, -15.77, 24.51], [6.32, -20.63, 24.52], [4.18, -19.43, 24.49], [4.2, -21.82, 26.56], [6.32, -18.23, 26.49], [4.44, -19.29, 28.25], [-4.72, -2.75, 29.18], [-0.23, -11.35, 53.04], [-2.1, -9.47, 52.1], [2.06, -7.41, 51.01], [-0.28, -9.41, 49.01], [3.79, -8.13, 47.99], [2.0, -5.44, 46.95], [-0.51, -11.59, 45.06], [-2.35, -9.65, 44.04], [1.82, -7.57, 43.0], [-0.33, -9.47, 41.11], [3.79, -8.13, 40.09], [2.0, -5.44, 39.06], [-0.51, -11.59, 37.16], [-2.35, -9.65, 36.14], [1.79, -7.56, 35.12], [-0.39, -9.63, 33.13], [3.65, -8.18, 32.12], [1.9, -5.64, 31.02], [5.73, -11.96, 53.04], [3.86, -10.08, 52.1], [1.71, -11.66, 51.01], [5.68, -10.01, 49.01], [3.44, -12.38, 47.99], [1.65, -9.69, 46.95], [5.45, -12.2, 45.06], [3.61, -10.26, 44.04], [1.47, -11.82, 43.0], [5.62, -10.07, 41.11], [3.44, -12.38, 40.09], [1.65, -9.69, 39.06], [5.45, -12.2, 37.16], [3.61, -10.26, 36.14], [1.44, -11.86, 35.13], [5.34, -10.18, 33.31], [3.24, -12.3, 32.12], [1.52, -9.64, 31.05], [5.03, -20.46, 53.04], [3.16, -18.58, 52.1], [7.32, -16.52, 51.01], [4.98, -18.51, 49.01], [9.04, -17.24, 47.99], [7.26, -14.55, 46.95], [4.75, -20.7, 45.06], [2.91, -18.75, 44.04], [7.08, -16.67, 43.0], [4.92, -18.57, 41.11], [9.04, -17.24, 40.09], [7.26, -14.55, 39.06], [4.75, -20.7, 37.16], [2.91, -18.75, 36.14], [7.05, -16.65, 35.12], [4.68, -18.49, 33.03], [8.78, -17.1, 31.89], [6.94, -14.45, 30.96], [5.38, -16.21, 53.04], [3.51, -14.33, 52.1], [1.36, -15.91, 51.01], [5.33, -14.26, 49.01], [3.09, -16.63, 47.99], [1.3, -13.94, 46.95], [5.1, -16.45, 45.06], [3.26, -14.51, 44.04], [1.12, -16.06, 43.0], [5.27, -14.32, 41.11], [3.09, -16.63, 40.09], [1.3, -13.94, 39.06], [5.1, -16.45, 37.16], [3.26, -14.51, 36.14], [1.09, -16.08, 35.13], [5.01, -14.31, 33.09], [2.78, -16.56, 32.1], [0.89, -13.84, 31.24], [0.48, -2.85, 53.04], [-1.4, -0.97, 52.1], [-3.55, -2.55, 51.01], [0.42, -0.91, 49.01], [-1.82, -3.28, 47.99], [6.91, -18.8, 46.95], [0.19, -3.09, 45.06], [-1.65, -1.15, 44.04], [-3.78, -2.71, 43.0], [0.37, -0.97, 41.11], [-1.82, -3.28, 40.09], [6.91, -18.8, 39.06], [0.19, -3.09, 37.16], [-1.65, -1.15, 36.14], [-3.84, -2.67, 35.1], [0.0, -0.87, 33.13], [-2.01, -3.38, 32.06], [6.66, -18.77, 31.06], [0.12, -7.1, 53.04], [-1.75, -5.22, 52.1], [-3.9, -6.8, 51.01], [0.07, -5.16, 49.01], [-2.17, -7.53, 47.99], [-3.96, -4.84, 46.95], [-0.16, -7.34, 45.06], [-2.0, -5.4, 44.04], [-4.13, -6.96, 43.0], [0.02, -5.22, 41.11], [-2.17, -7.53, 40.09], [-3.96, -4.84, 39.06], [-0.16, -7.34, 37.16], [-2.0, -5.4, 36.14], [-4.18, -6.95, 35.12], [-0.17, -5.27, 33.07], [-2.27, -7.76, 32.08], [-4.18, -5.18, 31.45]], "relaxed_positions_A": [[3.99, -17.12, 8.55], [2.67, -15.46, 7.44], [8.41, -14.57, 10.22], [4.17, -14.59, 10.14], [4.22, -12.14, 12.22], [6.29, -13.37, 12.22], [2.1, -15.79, 12.24], [4.24, -16.98, 12.25], [2.1, -18.21, 14.28], [4.21, -14.57, 14.28], [6.31, -13.35, 16.33], [4.21, -12.14, 16.33], [4.21, -17.0, 16.33], [2.1, -15.78, 16.33], [2.1, -18.21, 18.38], [4.21, -14.57, 18.38], [4.21, -12.14, 20.43], [6.31, -13.35, 20.43], [2.1, -15.78, 20.43], [4.21, -17.0, 20.43], [2.1, -18.21, 22.48], [4.21, -14.57, 22.48], [6.31, -13.36, 24.53], [4.23, -12.12, 24.56], [4.23, -16.99, 24.52], [2.08, -15.78, 24.56], [2.11, -18.2, 26.6], [4.28, -14.59, 26.54], [2.36, -15.68, 28.2], [3.63, -17.39, 29.3], [1.89, -13.48, 8.55], [0.57, -11.82, 7.44], [6.31, -10.93, 10.22], [2.07, -10.95, 10.14], [2.12, -8.49, 12.22], [4.19, -9.73, 12.22], [-0.0, -12.15, 12.24], [2.13, -13.34, 12.25], [6.31, -10.93, 14.28], [2.1, -10.93, 14.28], [4.21, -9.71, 16.33], [2.1, -8.5, 16.33], [2.1, -13.35, 16.33], [0.0, -12.14, 16.33], [6.31, -10.93, 18.38], [2.1, -10.93, 18.38], [2.1, -8.5, 20.43], [4.21, -9.71, 20.43], [0.0, -12.14, 20.43], [2.1, -13.35, 20.43], [6.31, -10.93, 22.48], [2.1, -10.93, 22.48], [4.2, -9.71, 24.54], [2.12, -8.48, 24.54], [2.13, -13.34, 24.54], [-0.01, -12.17, 24.55], [0.02, -14.56, 26.69], [2.11, -10.88, 26.56], [0.21, -12.02, 28.22], [2.04, -13.46, 28.98], [-0.21, -9.84, 8.55], [-1.53, -8.17, 7.44], [4.2, -7.28, 10.22], [-0.03, -7.31, 10.14], [0.01, -4.85, 12.22], [2.09, -6.08, 12.22], [-2.11, -8.5, 12.24], [0.03, -9.7, 12.25], [4.21, -7.28, 14.28], [0.0, -7.28, 14.28], [2.1, -6.07, 16.33], [0.0, -4.86, 16.33], [0.0, -9.71, 16.33], [-2.1, -8.5, 16.33], [4.21, -7.28, 18.38], [0.0, -7.28, 18.38], [0.0, -4.86, 20.43], [2.1, -6.07, 20.43], [-2.1, -8.5, 20.43], [0.0, -9.71, 20.43], [4.21, -7.28, 22.48], [0.0, -7.28, 22.48], [2.1, -6.08, 24.53], [0.02, -4.86, 24.54], [0.01, -9.7, 24.53], [-2.12, -8.51, 24.54], [-2.07, -10.91, 26.61], [0.01, -7.29, 26.59], [-1.94, -8.38, 28.25], [-0.78, -10.14, 29.4], [-2.31, -6.2, 8.55], [-3.64, -4.53, 7.44], [2.1, -3.64, 10.22], [-2.14, -3.66, 10.14], [-2.09, -1.21, 12.22], [-0.02, -2.44, 12.22], [-4.21, -4.86, 12.24], [-2.07, -6.06, 12.25], [2.1, -3.64, 14.28], [-2.1, -3.64, 14.28], [0.0, -2.43, 16.33], [-2.1, -1.21, 16.33], [-2.1, -6.07, 16.33], [-4.21, -4.86, 16.33], [2.1, -3.64, 18.38], [-2.1, -3.64, 18.38], [-2.1, -1.21, 20.43], [0.0, -2.43, 20.43], [-4.21, -4.86, 20.43], [-2.1, -6.07, 20.43], [2.1, -3.64, 22.48], [-2.1, -3.64, 22.48], [-0.01, -2.44, 24.52], [8.42, -19.41, 24.51], [-2.08, -6.06, 24.53], [-4.23, -4.88, 24.56], [-4.2, -7.31, 26.63], [-2.07, -3.61, 26.54], [-4.04, -4.74, 28.14], [-2.57, -6.31, 29.23], [-4.42, -2.56, 8.55], [4.77, -19.1, 7.44], [10.51, -18.21, 10.22], [6.27, -18.23, 10.14], [6.32, -15.78, 12.22], [8.39, -17.01, 12.22], [4.2, -19.43, 12.24], [-4.18, -2.41, 12.25], [0.0, 0.0, 14.28], [6.31, -18.21, 14.28], [8.41, -17.0, 16.33], [6.31, -15.78, 16.33], [6.31, -20.64, 16.33], [4.21, -19.42, 16.33], [0.0, 0.0, 18.38], [6.31, -18.21, 18.38], [6.31, -15.78, 20.43], [8.41, -17.0, 20.43], [4.21, -19.42, 20.43], [6.31, -20.64, 20.43], [0.0, 0.0, 22.48], [6.31, -18.21, 22.48], [8.4, -17.0, 24.52], [6.34, -15.78, 24.52], [6.32, -20.63, 24.51], [4.18, -19.44, 24.54], [4.18, -21.86, 26.59], [6.32, -18.21, 26.56], [4.37, -19.34, 28.19], [-4.81, -2.76, 29.25], [-0.34, -11.4, 53.06], [-2.21, -9.52, 52.11], [1.95, -7.46, 51.02], [-0.39, -9.46, 49.02], [3.68, -8.18, 48.0], [1.89, -5.49, 46.97], [-0.62, -11.64, 45.07], [-2.46, -9.7, 44.06], [1.71, -7.62, 43.02], [-0.44, -9.52, 41.12], [3.68, -8.18, 40.11], [1.89, -5.49, 39.07], [-0.62, -11.64, 37.18], [-2.46, -9.7, 36.16], [1.67, -7.64, 35.14], [-0.46, -9.61, 33.28], [3.61, -8.12, 32.31], [1.77, -5.48, 31.26], [5.62, -12.01, 53.06], [3.75, -10.13, 52.11], [1.6, -11.71, 51.02], [5.57, -10.06, 49.02], [3.32, -12.43, 48.0], [1.54, -9.74, 46.97], [5.34, -12.25, 45.07], [3.5, -10.31, 44.06], [1.36, -11.86, 43.02], [5.51, -10.12, 41.12], [3.32, -12.43, 40.11], [1.54, -9.74, 39.07], [5.34, -12.25, 37.18], [3.5, -10.31, 36.16], [1.32, -11.91, 35.15], [5.34, -10.18, 33.4], [3.19, -12.28, 32.27], [1.48, -9.64, 31.27], [4.92, -20.51, 53.06], [3.05, -18.62, 52.11], [7.21, -16.56, 51.02], [4.87, -18.56, 49.02], [8.93, -17.29, 48.0], [7.15, -14.6, 46.97], [4.64, -20.74, 45.07], [2.8, -18.8, 44.06], [6.97, -16.72, 43.02], [4.81, -18.62, 41.12], [8.93, -17.29, 40.11], [7.15, -14.6, 39.07], [4.64, -20.74, 37.18], [2.8, -18.8, 36.16], [6.92, -16.72, 35.15], [4.69, -18.56, 33.15], [8.8, -17.1, 32.12], [6.96, -14.44, 31.15], [5.27, -16.26, 53.06], [3.4, -14.38, 52.11], [1.25, -15.96, 51.02], [5.22, -14.31, 49.02], [2.97, -16.68, 48.0], [1.19, -13.99, 46.97], [4.99, -16.5, 45.07], [3.15, -14.55, 44.06], [1.01, -16.11, 43.02], [5.16, -14.37, 41.12], [2.97, -16.68, 40.11], [1.19, -13.99, 39.07], [4.99, -16.5, 37.18], [3.15, -14.55, 36.16], [0.96, -16.14, 35.13], [5.04, -14.34, 33.17], [2.84, -16.52, 32.28], [0.86, -13.82, 31.35], [0.36, -2.9, 53.06], [-1.51, -1.02, 52.11], [-3.66, -2.6, 51.02], [0.31, -0.96, 49.02], [-1.93, -3.33, 48.0], [6.79, -18.85, 46.97], [0.08, -3.14, 45.07], [-1.76, -1.2, 44.06], [-3.89, -2.76, 43.02], [0.26, -1.02, 41.12], [-1.93, -3.33, 40.11], [6.79, -18.85, 39.07], [0.08, -3.14, 37.18], [-1.76, -1.2, 36.16], [-3.95, -2.76, 35.13], [0.04, -0.94, 33.27], [-2.03, -3.26, 32.27], [6.66, -18.76, 31.21], [0.01, -7.15, 53.06], [-1.86, -5.27, 52.11], [-4.01, -6.85, 51.02], [-0.04, -5.21, 49.02], [-2.28, -7.57, 48.0], [-4.07, -4.88, 46.97], [-0.27, -7.39, 45.07], [-2.11, -5.45, 44.06], [-4.24, -7.01, 43.02], [-0.09, -5.27, 41.12], [-2.28, -7.57, 40.11], [-4.07, -4.88, 39.07], [-0.27, -7.39, 37.18], [-2.11, -5.45, 36.16], [-4.3, -7.03, 35.16], [-0.2, -5.28, 33.24], [-2.31, -7.63, 32.3], [-4.16, -5.08, 31.56]], "largest_force_eV_per_A": 0.088}, "notes_on_the_results": {"warnings": ["LaSeF's bare levels, and so the dipole, are those of its partly filled plane, and may be far from a real surface's. So may the line-up, where the crystals hardly bond."]}, "run_times": ["structure search with the learned potential PET-MAD and D3 (258 atoms): 714 s on 16 vCPUs (AMD EPYC).", "r²SCAN+rVV10 potentials and edges of a bulk crystal in our DFT code, 2 runs (3 to 6 atoms): 4 to 6 s each on 16 vCPUs (AMD EPYC).", "HSE06 band edges of a bulk crystal in our DFT code, 2 runs (3 to 6 atoms): 7 to 10 s each on 16 vCPUs (AMD EPYC).", "r²SCAN+rVV10 relaxation of a slab in our DFT code, 2 runs (258 atoms): 969 to 3,684 s each on 60 vCPUs (AMD EPYC, Intel Xeon).", "r²SCAN+rVV10 single point of a slab in our DFT code, 2 runs (258 atoms): 480 to 1,179 s each on 60 vCPUs (AMD EPYC, Intel Xeon).", "r²SCAN+rVV10 relaxation of a slab in our DFT code, 3 runs (108 to 150 atoms): 208 to 264 s each on 16 vCPUs (AMD EPYC, Intel Xeon).", "r²SCAN+rVV10 single point of a slab in our DFT code, 3 runs (108 to 150 atoms): 280 to 312 s each on 16 vCPUs (AMD EPYC).", "r²SCAN+rVV10 relaxation of a slab in our DFT code, with no result as it stopped with an error, 4 runs: 679 to 751 s each on 16 vCPUs (Intel Xeon)."]}